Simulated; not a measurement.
{"property": "binding of a point defect to a dislocation", "host": "Cu", "host_structure": "fcc", "dislocation": "1/2⟨110⟩ 60° dislocation", "burgers_vector": "1/2⟨110⟩, 2.52 Å long", "line": "⟨110⟩", "glide_plane": "{111}", "defect": "Sb in place of Cu", "series": ["Substitutes for Cu, and its vacancy, at the 1/2⟨110⟩ 60° dislocation in Cu, by defect", "Sb in place of Cu at the dislocations of Cu, by dislocation", "Substitutional Sb at the 1/2⟨110⟩ 60° dislocation in fcc elements, by host"], "definition": "The defect's energy in the perfect crystal less that at its best place found at the core, each over the same cell without it, so that a positive value means attraction. The defect is defined by the atoms added and removed, and may take any shape.", "cell": "A periodic cell of 630 atoms, 7.6 Å long along the line, has two straight dislocations of opposite sign. Each lies 22 Å from the nearest other, and the cell was strained to cancel its mean normal stresses across the line, which leaves shear stresses of up to 0.9 GPa. Like dislocations repeat every 38 Å on a glide plane, which makes a split or spread core narrower than a lone one. One dislocation takes the defect.", "method": "Plane-wave PAW DFT in our DFT code, at 0 K, with no vibrations or spin–orbit coupling. Every run has a cutoff of 330 eV (the middle of its fade, and below the program's default for many elements), with our DFT code's larger frozen core for Cu, and Gaussian smearing of 0.25 eV. PBEsol relaxed the structures, at its own lattice. The values in r²SCAN and RPBE are single points on those, scaled to each one's own volume. Each supercell's energy follows our DFT code's search for lower electronic states, magnetic ones included. The reference is a perfect supercell of 243 atoms with the same length along the line. Forces are under 0.02 eV/Å, with the atoms over 10 Å across the line from the defect held, on a 1×1×2 k-mesh that is shifted by a quarter step. Half-shifted meshes of 2×3×8 and 3×3×8 in the two cells, run from the same moments with no new search, change PBEsol's binding by -0.11 eV, which is added to each method's value. They also decide between places within 0.08 eV.", "search": "At the core the learned potential PET-MAD made 42 relaxations, from unlike sites and from random leaps. DFT relaxed 4 structures: the lowest of those and some sites picked for their strain or bonding. The perfect crystal was searched likewise, with 1 in DFT.", "known_errors": "This kind of calculation narrowly missed its check against measurements. r²SCAN gave 9 of 13 bindings within a factor of 1.5 (median error 18%), while H in Al, N in Fe, O in Ta and Ag in Al were 36 to 70% too weak. Differences between like cases had 13 of 16 signs right, but a median error of 53%, where 50% was allowed. That covers only the hosts Al, Fe, Ni, Cu, Ag, Ta and W. In a test with embedded-atom potentials, this cell bound a vacancy 15% more strongly in Al and 26% more strongly in Cu than a cell over twice as wide. In 5 DFT repeats, a line at least half as long again changed the binding by 0.015 eV (3%) on average. In 11 random cases, a search twice as wide and from another seed changed none by over 0.03 eV (3%). On nine bindings in Al, Cu, Mo and W, eight of them in smaller cells, r²SCAN in VASP differed by 0.012 eV (2%) on average, and by at most 0.035 eV (9%). On 27 in Al, Nb and Ta it differed by 0.029 eV (4%) on average, and most for Fe, whose moments differed too: by 0.12 eV (14%) in Ta, and by 0.23 eV in Nb, where our DFT code found no binding. In 58 tests of r²SCAN, PBEsol and RPBE on small cells, these settings gave forces within 0.5% of those at 600 eV with the default cores.", "binding_energy_eV": {"PBEsol": 0.49, "r²SCAN": 0.47, "RPBE": 0.38}, "agreement": "All find attraction. They span 0.11 eV, or 25% of their mean size.", "by_place": {"about": "PBEsol's binding at each unlike place that it relaxed, on the relaxations' mesh, plus the finer meshes' change of the best place's binding. So the other rows can be 0.1 eV off.", "columns": ["x from the core's middle (Å)", "y", "the clean site's volume (% over the crystal's)", "nearest atoms", "binding (eV)"], "rows": [[-3.2, 1.3, 5.9, "13 Cu at 2.56–3.04 Å", 0.49], [-0.9, 1.3, 4.6, "12 Cu at 2.56–2.79 Å", 0.46], [15.7, -0.4, -0.2, "12 Cu at 2.58–2.63 Å", 0.03, "between the dislocations"], [-3.4, -0.8, -2.9, "12 Cu at 2.51–3.07 Å", -0.15]]}, "structures_in_PBEsol": {"about": "Of the main states. Atoms are given in Å from the guest, with z along the line, and at the core y normal to {111}. The crystal's nearest neighbours are 2.52 Å apart. A Löwdin charge depends on its basis, and suits only a comparison of the two places.", "clean_core": {"atoms_unlike_the_crystal's_by_common_neighbour_analysis_in_2.52_ang_of_line": {"hcp": 6, "other": 5}}, "at_the_core": {"ang_from_the_core's_middle": 3.5, "side": "away from the extra half-plane (stretched)", "clean_site's_Voronoi_volume_percent_over_the_crystal's": 5.9, "nearest_atoms": "13 Cu at 2.56–3.04 Å", "ang_off_its_site": 0.03, "host_atoms_that_moved_over_0.3_bonds": 0, "Lowdin_charge_e": -0.73, "moment_added_to_the_cell_muB": 0.0, "atoms": ["Sb 0.00 0.00 0.00", "Cu -0.13 -2.24 1.24", "Cu -0.06 -0.03 2.58", "Cu -0.05 -0.03 -2.58", "Cu -0.88 2.11 -1.21", "Cu -0.13 -2.23 -1.34", "Cu 1.57 2.08 0.11", "Cu -0.87 2.09 1.38", "Cu 2.43 0.00 1.28", "Cu 2.43 -0.01 -1.28", "Cu -2.48 0.06 -1.27", "Cu -2.49 0.06 1.29", "Cu 1.95 -2.14 -0.07", "Cu -2.20 -2.09 -0.04", "Cu 1.47 2.01 -2.42", "Cu 1.46 2.01 2.64"]}, "in_the_perfect_crystal": {"nearest_atoms": "12 Cu at 2.58–2.61 Å", "ang_off_its_site": 0.0, "host_atoms_that_moved_over_0.3_bonds": 0, "Lowdin_charge_e": -0.73, "moment_added_to_the_cell_muB": 0.0, "atoms": ["Sb 0.00 0.00 0.00", "Cu 0.00 0.00 -2.58", "Cu 0.00 0.00 2.58", "Cu -0.76 2.14 1.30", "Cu 0.76 -2.14 -1.30", "Cu -2.27 0.00 1.30", "Cu 2.27 0.00 -1.30", "Cu 2.27 0.00 1.29", "Cu -2.27 0.00 -1.30", "Cu 0.76 -2.14 1.30", "Cu -0.76 2.14 -1.30", "Cu 1.51 2.13 0.00", "Cu -1.51 -2.13 0.00", "Cu 1.46 2.07 2.53", "Cu -1.46 -2.07 -2.53", "Cu -1.46 -2.07 2.53", "Cu 1.46 2.07 -2.53", "Cu -2.94 2.07 0.00", "Cu 2.94 -2.07 0.00"]}}, "run_times": ["PBEsol relaxation of the host alone in the dipole's cell, with a search for lower electronic states, in our DFT code (630 atoms): 127 s on one H100.", "a search of a defect's sites and shapes, with the learned potential PET-MAD, 2 runs (243 to 630 atoms): 102 to 145 s each on 16 vCPUs (AMD EPYC).", "PBEsol relaxation of the defect in the dipole's cell, with a search for lower electronic states, in our DFT code, 4 runs (630 atoms): 117 to 121 s each on one H100.", "PBEsol single point of the host alone in the dipole's cell, on a finer mesh, in our DFT code (630 atoms): 132 s on one H100.", "PBEsol single point of the defect in the dipole's cell, on a finer mesh, in our DFT code, 2 runs (630 atoms): 244 to 245 s each on one H100.", "r²SCAN single point of the defect in the dipole's cell, with a search for lower electronic states, in our DFT code (630 atoms): 184 s on one H100.", "r²SCAN single point of the host alone in the dipole's cell, with a search for lower electronic states, in our DFT code (630 atoms): 168 s on one H200.", "RPBE single point of the defect in the dipole's cell, with a search for lower electronic states, in our DFT code (630 atoms): 110 s on one H100.", "RPBE single point of the host alone in the dipole's cell, with a search for lower electronic states, in our DFT code (630 atoms): 108 s on one H200.", "PBEsol relaxation of the host alone in the perfect supercell, with a search for lower electronic states, in our DFT code (243 atoms): 452 s on 16 vCPUs (AMD EPYC).", "PBEsol relaxation of the defect in the perfect supercell, with a search for lower electronic states, in our DFT code (243 atoms): 519 s on 16 vCPUs (AMD EPYC).", "PBEsol single point of the host alone in the perfect supercell, on a finer mesh, in our DFT code (243 atoms): 25 s on one H100.", "PBEsol single point of the defect in the perfect supercell, on a finer mesh, in our DFT code (243 atoms): 22 s on one H100.", "r²SCAN single point of the defect in the perfect supercell, with a search for lower electronic states, in our DFT code (243 atoms): 28 s on one H100.", "r²SCAN single point of the host alone in the perfect supercell, with a search for lower electronic states, in our DFT code (243 atoms): 711 s on 16 vCPUs (AMD EPYC).", "RPBE single point of the defect in the perfect supercell, with a search for lower electronic states, in our DFT code (243 atoms): 20 s on one H100.", "RPBE single point of the host alone in the perfect supercell, with a search for lower electronic states, in our DFT code (243 atoms): 420 s on 16 vCPUs (AMD EPYC)."]}